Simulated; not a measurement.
{"formula": "K2SbF6", "space_group": "P4_2/mnm", "property": "band gap", "method": {"name": "HSE06, without phonons or spin–orbit coupling, but for the values that name the coupling", "program": "dft", "known_error": "We have no test on such magnets, and in our tests on 44 magnetic insulators of 3d metals HSE06 missed the measured gap by 0.7 eV on average."}, "notes": ["Whether the gap is direct is judged in the zone of the magnetic cell, which is twice as large as the crystal's primitive cell and folds its bands.", "That is with the moments along c, and is only an estimate, since a magnet's band edges may be other states in the two methods.", "The remaining notes are on the crystal's structure and ground state.", "r²SCAN can choose the wrong magnetic order, or give one to a crystal that really has none."], "caution": "The crystal's structure or ground state is in some doubt; see the notes after the results.", "structure": {"cell": {"a": 5.586, "c": 11.382}, "sites": [["K", "4e", 0, 0, 0.3365], ["Sb", "2a", 0, 0, 0], ["F", "4f", 0.2582, 0.2582, 0], ["F", "8j", 0.3253, 0.3253, 0.3676]], "relaxed_in": "r²SCAN", "starting_structure": "a guess, made by putting other elements into a known structure and scaling its cell"}, "values": {"band_gap_eV": 1.48, "gap_type": "indirect", "least_direct_gap_eV": 1.55, "band_gap_with_spin_orbit_eV": 1.48, "sizes_of_the_largest_moments_within_atomic_spheres_μB": {"Sb": 0.18}}, "ground_state": {"method": "r²SCAN", "program": "dft", "energy_above_hull_meV_per_atom": 113, "band_gap_eV": 0.59, "band_gap_with_spin_orbit_eV": 0.59, "magnetic_order": "antiferromagnetic", "kind_of_order_is_decided_in_this_method": false}, "notes_on_the_results": {"notes": ["Spin–orbit coupling doesn't change the gap in r²SCAN on this structure, and so is taken not to change HSE06's.", "The remaining notes are on the crystal's structure and ground state.", "The magnetic order is undecided, since the lowest states are too close to rank with confidence.", "The gap depends on the order: in r²SCAN and on the same k-points, another state, with a net moment of 1.0 μB per formula unit, has a gap that is 0.26 eV narrower.", "By the formula's charges, its Sb has a partly filled s shell, so in the real crystal those ions may split into two valences, and have no moments. In our tests the lowest forms of BaBiO₃, SrBiO₃ and BiO₂ had two Bi sites and no moments."]}, "run_times": {"this_property": ["HSE06 single point with band energies (36 atoms, 18 k-points, bands at 7 k-points, spin-polarised): 72 s on 32 vCPUs (Intel Xeon)."]}}